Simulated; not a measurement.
{"title": "Ordered monolayers of R–NH₂ (R = butyl) on bare β-Mo₂N(001)", "method": "Plane-wave PAW DFT in VASP 6.6.1, at 0 K with no vibrations. rev-vdW-DF2 relaxed the structures, and r²SCAN+rVV10, optB88-vdW and BEEF-vdW are single points on those. The three vdW-DFs use VASP's recommended PAW datasets at 500 eV, and r²SCAN+rVV10 harder ones at 600 eV. The single points have real-space projectors, a dipole correction and on a metal a finer mesh of k-points than the relaxations. Smearing is Gaussian, of 0.15 eV on a metal and otherwise 0.03, and energies are extrapolated to none. At each density, rigid molecules with extended chains were packed from random starts, the learned potential PET-MAD-S with D3 relaxed and varied the best of those, and DFT relaxed the lowest few. The free molecule is the lowest of up to four conformers, with its chain extended.", "known_errors": "This kind of calculation missed our marks against measured monolayers, each of which was compared at its measured density, or else at the one with the lowest energy per molecule. For 33 layers the change of work function was off by 0.5 to 0.6 eV (69 to 87%, by the functional), mostly too negative, which is about as poor as guessing one value. Only 8 of those were measured from a clean face, and there rev-vdW-DF2 was off by 0.4 eV (56%). The tilts of 22 were off by 23° (109%), mostly too large. The thicknesses of 13 were off by 18%, and the densities of 18 by 19%, both mostly too small. The energies are unchecked. A second, harder search of 55 random layers found a packing over 0.1 eV lower for 3 of them, by up to 0.3 eV (16%). It moved their changes of work function, which depend strongly on the packing, by about 0.14 eV (12%) on average, and by up to 1.6 eV. Finer k-points moved 16 layers' energies by at most 0.02 eV (0.3% on average). The layer is a perfect crystal with at most three molecules in its cell, on a flat face. So small a cell can space the heads unevenly, which overstates a layer's crowding. A real layer has disordered chains, domains and pinholes, and may rebuild the face, as thiolates do on Cu, Ag and Au by binding adatoms. The search started from the stated form of the head, with acidic protons free to move, so another form may be lower. No barrier to forming the layer, or to its falling apart, was calculated. The energies leave out the entropy that a gas loses on binding, and any solvent, so they don't by themselves say which density forms. ", "face": {"name": "bare β-Mo₂N(001)", "made": "The slab was cut from the bulk crystal, with 4 atomic layers. The lowest 2 are held at the bulk's places. The best arrangements from annealing with the learned potential PET-MAD-S were at most 0.01 eV lower in DFT. It keeps the lattice constants of r²SCAN+rVV10, and was relaxed again in each layer's own cell.", "caveat": "In r²SCAN+rVV10 this slab is slightly lower with weak magnetic moments, which may be an artefact of the functional. The values here are with no spin.", "known_error": "The values are for the face as it was prepared, unless a doubt says otherwise. "}, "molecule": {"formula": "C₄H₁₁N", "smiles": "NCCCC", "R": "butyl"}, "equation": "R–NH₂ → RNH₂*", "notation": "* marks what is on the face, and a negative energy is downhill from the clean face and the gas. A tilt is from the face's normal, and the thickness runs from the clean face's highest atom to each molecule's highest, both other than H, and is averaged over the cell's molecules. The change of work function is that of the vacuum level over the face, against that under the slab.", "layers": [{"molecules_per_nm²": 5.54, "area_per_molecule_Å²": 18.0, "molecules_in_the_cell": 1, "k_points": "10×10", "energy_of_the_equation_per_molecule_eV": {"rev-vdW-DF2": -1.31, "r²SCAN+rVV10": -1.39, "optB88-vdW": -1.47}, "energy_per_area_in_rev-vdW-DF2_eV_per_nm²": -7.3, "change_of_work_function_eV": {"rev-vdW-DF2": -2.52, "r²SCAN+rVV10": -2.53, "optB88-vdW": -2.53}, "work_function_of_the_clean_slab_eV": {"rev-vdW-DF2": 4.14, "r²SCAN+rVV10": 3.81, "optB88-vdW": 4.15, "BEEF-vdW": 4.06}, "tilt_of_each_tail_degrees": [21], "thickness_Å": 6.7, "gauche_bonds_within_the_cell's_tails": 0, "each_molecule's_bonds_to_the_face_Å": ["N–Mo 2.30"], "packings_relaxed_with_the_potential": 63, "DFT's_other_packings_above_it_eV_per_molecule": [0.0, 0.06]}, {"molecules_per_nm²": 3.69, "area_per_molecule_Å²": 27.1, "molecules_in_the_cell": 2, "k_points": "5×7", "energy_of_the_equation_per_molecule_eV": {"rev-vdW-DF2": -1.44, "r²SCAN+rVV10": -1.51, "optB88-vdW": -1.56}, "energy_per_area_in_rev-vdW-DF2_eV_per_nm²": -5.3, "change_of_work_function_eV": {"rev-vdW-DF2": -2.08, "r²SCAN+rVV10": -2.06, "optB88-vdW": -2.09}, "work_function_of_the_clean_slab_eV": {"rev-vdW-DF2": 4.14, "r²SCAN+rVV10": 3.8, "optB88-vdW": 4.15, "BEEF-vdW": 4.06}, "tilt_of_each_tail_degrees": [27, 56], "thickness_Å": 5.7, "gauche_bonds_within_the_cell's_tails": 0, "each_molecule's_bonds_to_the_face_Å": ["N–Mo 2.29", "N–Mo 2.30"], "packings_relaxed_with_the_potential": 80, "DFT's_other_packings_above_it_eV_per_molecule": [0.01, 0.05]}], "between_the_densities": {"molecules_per_nm²_with_the_lowest_energy_per_molecule": {"rev-vdW-DF2": 3.69, "r²SCAN+rVV10": 3.69, "optB88-vdW": 3.69, "BEEF-vdW": 3.69}, "one_density_is_within_0.05_eV_of_the_lowest_in_every_method": true, "energy_of_each_added_molecule_eV": {"from 3.69 to 5.54 per nm²": {"rev-vdW-DF2": -1.1, "r²SCAN+rVV10": -1.2, "optB88-vdW": -1.3, "BEEF-vdW": -0.5}}, "note": "An added molecule's energy is a small difference between two layers, which magnifies their errors several times."}, "structure_of_one_layer": {"molecules_per_nm²": 5.54, "cell_Å": [[3.004, -3.004, 0.0], [3.004, 3.004, 0.0], [0.0, 0.0, 30.0]], "atoms_Å": ["Mo 3.00 0.00 1.00 held", "N 1.50 -1.50 1.11 held", "Mo 0.00 0.00 1.22 held", "Mo 1.50 1.50 2.97 held", "N 3.00 0.00 3.09 held", "Mo 1.50 -1.50 3.20 held", "Mo 3.00 -3.00 5.17", "N 1.50 1.50 5.05", "Mo 3.00 0.00 5.32", "Mo 1.49 -1.48 6.98", "N -0.02 0.00 7.31", "Mo 1.49 1.49 7.13", "N 1.18 1.82 9.38", "C 2.17 1.59 10.45", "C 1.87 2.36 11.73", "C 2.90 2.15 12.84", "C 2.62 2.97 14.10", "H 0.96 2.83 9.30", "H 0.28 1.36 9.58", "H 3.16 1.88 10.04", "H 2.21 0.50 10.64", "H 1.82 3.44 11.48", "H 0.86 2.08 12.09", "H 3.90 2.39 12.45", "H 2.93 1.07 13.11", "H 2.61 4.05 13.87", "H 1.64 2.71 14.54", "H 3.39 2.80 14.87"]}, "run_times": ["rev-vdW-DF2 relaxation of a molecule in VASP, with the learned potential PET-MAD-S choosing the steps, 2 runs (16 atoms): 189 to 276 s each on 32 vCPUs (AMD EPYC).", "single points of a molecule in VASP, in rev-vdW-DF2, optB88-vdW, BEEF-vdW (16 atoms): 224 s on 32 vCPUs (AMD EPYC).", "single points of a molecule in VASP, in r²SCAN+rVV10 (16 atoms): 197 s on 32 vCPUs (Intel Xeon).", "search over packings with the learned potential PET-MAD-S and D3 (28 atoms): 113 s on 16 vCPUs (AMD EPYC).", "rev-vdW-DF2 relaxation in VASP, with the learned potential PET-MAD-S choosing the steps, 7 runs (12 to 36 atoms): 519 to 2,743 s each on 16 vCPUs (AMD EPYC).", "single points in VASP, in rev-vdW-DF2, optB88-vdW, BEEF-vdW, 3 runs (12 to 36 atoms): 940 to 2,195 s each on 16 vCPUs (AMD EPYC, Intel Xeon).", "single points in VASP, in r²SCAN+rVV10, 4 runs (12 to 68 atoms): 1,522 to 6,175 s each on 32 vCPUs (AMD EPYC, Intel Xeon).", "single points in VASP, in rev-vdW-DF2, with spin (28 atoms): 540 s on 16 vCPUs (AMD EPYC).", "search over packings with the learned potential PET-MAD-S and D3 (68 atoms): 306 s on 32 vCPUs (Intel Xeon).", "rev-vdW-DF2 relaxation in VASP, with the learned potential PET-MAD-S choosing the steps, 3 runs (68 atoms): 2,757 to 5,433 s each on 32 vCPUs (AMD EPYC).", "single points in VASP, in rev-vdW-DF2, optB88-vdW, BEEF-vdW (68 atoms): 2,697 s on 32 vCPUs (AMD EPYC).", "single points in VASP, in rev-vdW-DF2, with spin (68 atoms): 1,140 s on 32 vCPUs (AMD EPYC)."]}